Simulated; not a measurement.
{"property": "segregation of a dopant, solute or vacancy to a planar fault", "host": "InAs", "host_structure": "zinc-blende", "fault": "intrinsic stacking fault on (1 1 1)", "guest": "Mg on a site of In, at a charge of −1", "series": ["Guests on sites of In at the intrinsic stacking fault on (1 1 1) in zinc-blende InAs"], "definition": "A segregation energy is that of the cell with the guest at a site, less that with it at the reference, 13.7 Å from the fault's middle. A negative one means that the fault binds the guest. The cell has a uniform background of opposite charge, and no free carriers. The record is for this charge alone, which needn't be the stable one. The fault is polar: in r²SCAN an electron's potential energy steps by +0.029 eV across it, as the height rises towards the cation face. So a negative guest lies 0.029 eV higher anywhere above the fault, until free carriers screen the step. Its energies are shifted to count from the crystal on the other side, with the repeated cell's own field taken out. Every method takes r²SCAN's step, so they agree more than they otherwise would. ", "method": "r²SCAN in VASP 6.6.1, with plane waves and PAW, in a fixed periodic cell of 192 sites, in which the faults lie 28 Å apart and the guest 15.0 Å from its images. The learned potential PET-MAD, which knows no charge, relaxed 20 starts, with the guest or its neighbours pushed off each site. r²SCAN relaxed every atom, from each ideal site, shaken and without symmetry. It took the PAW files As, In and Mg, and our own optimiser moved the atoms. Any Bader charges are critic2's, on VASP's grid, and any moments are within the PAW spheres. The plane waves had a cutoff of 350 eV, with Gaussian smearing of 0.01 eV, and energies are taken to zero width. The k-mesh was 2×2×1, shifted off Γ. Each final structure was run with and without spin, unless it had closed shells and a gap of over 0.4 eV, and the lower state kept. HSE06 and PBEsol repeated the main sites as single points on r²SCAN's structures, at 350 and 350 eV. The structures were scaled by 0.999 for PBEsol, which brings the pure host to that functional's own volume. HSE06 began from r²SCAN's spin, at the one k-point (¼, ¼, ¼) and with a coarser grid for the orbitals, and its energies add r²SCAN's change from those to its own mesh and grid. There is no spin–orbit coupling, and no vibration or temperature. Neighbours are listed out to 3.24 Å, or to 1.22 times the nearest one's distance if that is more. The clean fault's and the perfect crystal's values are from smaller cells, with their own meshes and cutoffs. VASP's warning BRMIX is harmless where it comes from starting a charged cell with neutral atoms' densities.", "known_errors": "No segregation energy has been checked against a measurement. Wider or longer cells moved ten guests' energies by 0.003 eV (3%) on average, and at most by 0.019. A search with about three times the starts, and harder shakes, changed one of 32 cases drawn at random by over 0.01 eV: an interstitial H, by 0.08. None of those guests had a lone pair. Any checks and tests that are quoted were made in another program, our DFT code, on like cells. On 33 cases in semiconductors, the two programs' segregation energies differed on average by 0.005 eV (2%) in r²SCAN and 0.004 (2%) in HSE06, and at most by 0.04 of 1.5 eV.", "segregation_energy_on_the_site_nearest_the_fault's_middle_eV": {"r2SCAN": 0.008, "HSE06": 0.007, "PBEsol": 0.005}, "agreement": "Every method is within 0.01 of zero.", "lowest_site_near_the_fault": {"height_ang": -3.11, "segregation_energy_eV": {"r2SCAN": -0.005, "HSE06": -0.006, "PBEsol": -0.006}}, "sites": [{"height_ang": 0.44, "segregation_energy_eV": {"r2SCAN": 0.008, "HSE06": 0.007, "PBEsol": 0.005}, "r2SCAN": {"without_the_guest": {"stacking": "hexagonal", "neighbours_ang": "3 As at 2.656, 1 As at 2.662"}, "neighbours_ang": "3 As at 2.601, 1 As at 2.613", "move_off_the_site_ang": 0.01, "bader_charge_e": 1.5, "gap_on_a_mesh_that_misses_the_band_edges_eV": 1.18}}, {"height_ang": -3.11, "segregation_energy_eV": {"r2SCAN": -0.005, "HSE06": -0.006, "PBEsol": -0.006}, "r2SCAN": {"without_the_guest": {"stacking": "hexagonal", "neighbours_ang": "3 As at 2.656, 1 As at 2.663"}, "neighbours_ang": "3 As at 2.599, 1 As at 2.608", "move_off_the_site_ang": 0.0, "bader_charge_e": 1.5, "gap_on_a_mesh_that_misses_the_band_edges_eV": 1.2}}, {"height_ang": 3.99, "segregation_energy_eV": {"r2SCAN": 0.026}, "r2SCAN": {"without_the_guest": {"stacking": "cubic", "neighbours_ang": "4 As at 2.654"}, "neighbours_ang": "3 As at 2.598, 1 As at 2.604", "move_off_the_site_ang": 0.01, "bader_charge_e": 1.5, "gap_on_a_mesh_that_misses_the_band_edges_eV": 1.18}}, {"height_ang": 11.07, "segregation_energy_eV": {"r2SCAN": 0.029}, "r2SCAN": {"without_the_guest": {"stacking": "cubic", "neighbours_ang": "4 As at 2.654"}, "neighbours_ang": "3 As at 2.597, 1 As at 2.603", "move_off_the_site_ang": 0.01, "bader_charge_e": 1.5, "gap_on_a_mesh_that_misses_the_band_edges_eV": 1.24}}, {"height_ang": -13.73, "role": "the reference", "stands_at_eV": 0.0, "r2SCAN": {"without_the_guest": {"stacking": "cubic", "neighbours_ang": "4 As at 2.654"}, "neighbours_ang": "3 As at 2.597, 1 As at 2.601", "move_off_the_site_ang": 0.0, "bader_charge_e": 1.5, "gap_on_a_mesh_that_misses_the_band_edges_eV": 1.27}}], "clean_fault_r2SCAN": {"energy_mJ_per_m2": 27.8, "expansion_along_the_normal_ang": 0.015, "volume_for_each_site_ang3": 28.82}, "perfect_crystal_r2SCAN": {"space_group": "F-43m (216)", "unstrained_cell_to_which_the_indices_refer": {"a_ang": 6.131, "b_ang": 6.131, "c_ang": 6.131, "alpha": 90.0, "beta": 90.0, "gamma": 90.0}, "bulk_modulus_at_fixed_shape_and_sites_GPa": 59, "unstrained_gap_on_its_own_denser_mesh_eV": 0.04}, "structures_r2SCAN": {"about": "The atoms are those nearest the guest, in Å from it, with z along the fault's normal.", "cell_ang": [[13.006, -7.509, 0.0], [0.0, 15.018, 0.0], [0.0, 0.0, 28.333]], "at_a_height_of_0.44_ang": ["Mg 0.000 0.000 0.000", "As 2.124 -1.226 -0.863", "As -2.126 -1.225 -0.861", "As -0.001 2.454 -0.863", "As -0.003 -0.001 2.613", "In -2.175 -1.255 -3.495", "In 2.174 -1.254 -3.496", "In 0.000 2.512 -3.496", "In 2.125 3.748 -0.015", "In 4.308 -0.032 -0.014", "In 2.180 -3.715 -0.014", "In -2.184 -3.716 -0.014", "In -2.129 3.747 -0.014", "In -4.311 -0.031 -0.014", "In 2.128 -1.228 3.546", "In 0.000 2.459 3.546", "In -2.132 -1.229 3.547", "As 0.000 0.000 -4.406"], "at_the_reference": ["Mg 0.000 0.000 0.000", "As 2.121 1.225 -0.862", "As -0.001 -2.450 -0.862", "As -2.123 1.225 -0.861", "As -0.001 0.000 2.601", "In 2.179 1.258 -3.489", "In -0.001 -2.517 -3.489", "In 2.129 -1.229 3.532", "In -0.001 2.459 3.532", "In -2.181 1.258 -3.489", "In -2.130 -1.229 3.532", "In 4.307 0.031 -0.021", "In 2.180 3.715 -0.021", "In -2.128 -3.746 -0.021", "In 2.126 -3.746 -0.021", "In -2.182 3.715 -0.021", "In -4.309 0.031 -0.021"]}, "run_times": ["r²SCAN relaxation of the perfect crystal, in VASP (2 atoms): 139 s on 16 vCPUs (AMD EPYC).", "r²SCAN relaxation of a fault, with single points of it and of the perfect crystal, in VASP, 2 runs (16 to 28 atoms): 176 to 426 s each on 32 vCPUs (AMD EPYC).", "a search of a guest's sites and forms on the learned potential PET-MAD (192 atoms): 65 s on 16 vCPUs (Intel Xeon).", "r²SCAN runs of the wide cell without a guest, in VASP, 2 runs (192 atoms): 753 to 2,440 s each on 32 vCPUs (AMD EPYC).", "r²SCAN relaxation and single point of a guest at one site, in VASP, 5 runs (192 atoms): 1,574 to 2,215 s each on 32 vCPUs (AMD EPYC).", "HSE06 single points on r²SCAN's structures, in VASP, 3 runs (192 atoms): 3,025 to 4,827 s each on 32 vCPUs (AMD EPYC, Intel Xeon).", "PBEsol search for the perfect crystal's volume, in VASP (2 atoms): 15 s on 16 vCPUs (AMD EPYC).", "PBEsol single points on r²SCAN's structures, in VASP, 3 runs (192 atoms): 335 to 477 s each on 32 vCPUs (AMD EPYC)."]}